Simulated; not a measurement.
{"film": "amorphous Ga–Zn oxide (Ga:Zn = 1:2)", "defect": "one added O", "series": "Added O atoms in amorphous Ga–Zn oxide (Ga:Zn = 1:2), from site to site", "method": "Plane-wave PAW DFT in our DFT code, at the one k-point (¼, ¼, ¼) and at the film's own fixed lattice. r²SCAN found the structures, with the middle of a smooth cutoff at 330 eV in the searches and then at 540 eV. HSE06, DD-PBE0 and HISS are single points at those structures, at 510 eV. DD-PBE0 has 1/ε∞ = 0.302 of exact exchange, by the film's calculated ε∞, and HISS is a double range-separated hybrid. An even number of electrons was relaxed without spin, and then tested for a lower magnetic state in r²SCAN, but in the hybrids only at a peroxide's saddles with a narrow gap. \"HSE06, relaxed\" is no single point, but has each structure converged again in HSE06. At each charge DFT relaxed starting structures about the site. Where a first round of those gave a form of the wanted sort, with an even number of electrons, a learned potential proposed more. The lowest form of that sort was taken, which needn't be the lowest in the cell. Where hops were searched, it then settled, step by step, into any lower minimum that it reaches with its charge kept, either over less than 0.2 eV or, if that minimum is no hop away, by a way no higher than its lowest hop. The film wasn't annealed about it. At −2 the added O is an oxide ion like the rest, and is taken to be the one that is left over when all O are matched to the perfect film's sites by the least movement. At 0 two O are bonded, as a peroxide. The first starts lay within about 3.5 Å of the chosen O, and were followed wherever they relaxed to. The charge −1, which has one hole within 4.2 Å of the added O, was searched from their forms. A single hole counts as trapped if two atoms have at least 0.45 of its spin in r²SCAN, by Hirshfeld's moments. r²SCAN tends to spread a hole, and to distort the film too little about it. It may find none where a hybrid would, and the hybrids' single points may bind one too weakly. That, or a missed form, would make the correlation energy U too low. So a hole was also relaxed in HSE06 directly, with the metals pushed back from one O near the defect, and the spin set there. It began from r²SCAN's lowest minimum, or from the form with no hole, and r²SCAN's starts may include its result. In \"HSE06, relaxed\", levels and comparisons between sites take the lower of the two forms, unless that hole went over 4.2 Å away. Where it's over 0.1 eV the lower, those comparisons leave out the other methods' values that involve this charge, as a film's means always do. They leave out those values in every method where HSE06's hole didn't stay at the defect, and r²SCAN's lies over 0.2 eV above one that spread or went elsewhere. A hop moves the defect by over 1.5 Å, or changes which anions are bonded to each other. It keeps its charge all the way, and in r²SCAN has a barrier back of at least 0.15 eV. Ways on which the charge leaves for a band weren't aimed at, and don't count. An oxide ion often moves by pushing on the next, so any O within 3 Å of it may make that move. But where the spare's own place moves no more than 1.5 Å, it's called a rearrangement, and isn't ranked among the ion's hops. A peroxide's paths were searched without spin, so a lower one on which its two holes part would be missed. A hop's barrier is r²SCAN's highest saddle over the start, with no zero-point energy or correction for images. Where it has several, those within 0.1 eV of that one were tested too, and some lower ones, as where its prefactor is large. So was every saddle at which a peroxide's bond is over 1.6 Å long, or shared with a third O, as the hybrids raise those. Its rate adds the waiting time over any of them that lengthens the wait by a quarter or more in some method. An untested one may still be the slowest. A rate is along that one way, and counts no time in any minimum but the start. A hop's end may fall further. A single hop may be undone, so these aren't the activation energies of diffusion. Climbing-image nudged elastic bands (NEBs) ran towards the likeliest neighbouring minima. A saddle was sought at each hump, and any that converged was relaxed down both sides, until saddles, or NEBs with no hump, joined the two ends, or a few rounds had run. The lowest hops found are given, with each sort of end in turn. Rates are from harmonic transition-state theory with quantum modes and no thermal expansion, times Skodje and Truhlar's tunnelling factor for a parabolic barrier. A prefactor is one saddle's rate divided by exp(−barrier/kT), so it includes the zero-point energy, which the barrier leaves out. Every method's rate has r²SCAN's prefactor, in which any other mode within 15 cm⁻¹ of zero counts as 15. The modes are the whole cell's, at the lower cutoff. Structures and charges are r²SCAN's. A way that was still unjoined after a few rounds of NEBs was dropped, unless those put it under every joined hop, in which case more were run. In, Ga and Zn count as bonded to O, F or N within 2.65, 2.35 and 2.5 Å, and to Cl within 0.35 more. Two anions are bonded within 2.1 Å, or 2.3 with Cl. A metal's count of O leaves out an added O₂. Its bond to O is broken or made if it passes that length by 0.15 Å on both sides.", "film's_making": "The film is modelled by 7 cubic, periodic and stoichiometric cells of 156 atoms, with no surface and no hydrogen of their own. A learned potential cooled each from a melt, at 30 K/ps from 1,900 to 700 K, at no pressure. Most compositions were cooled more slowly, but those like this one then tend to crystallise. 1 more of this film's cells was dropped for beginning to crystallise. r²SCAN relaxed the cells to zero pressure, though a cube keeps a shear stress of about 1 GPa, and aged them: it put a vacancy (neutral, and +2) or a proton at each O, or a hydride beside each metal atom, relaxed, undid that and relaxed again, and kept any form that was over 0.04 eV lower with no O–O or metal–metal bond. A wider search can still find lower ones. A sputtered or ALD film isn't made so, and its structure may differ.", "known_errors": "At 14 sites of seven such defects in two compositions, r²SCAN's search was repeated with about twice the starts and paths. Two, of F and Cl in an O's place, found lower starts and hadn't ended. Of the others' 14 lowest barriers, eight stayed within 0.05 eV, and six fell, by 3 to 23%, so a lower hop is often missed. Converged again in cells four times as large, in r²SCAN at the lower cutoff, 13 barriers moved by 0.06 eV (root mean square; 4% of their mean), and one of them by about 20%. Another, which moves 26 atoms, didn't converge there. At the same structures, 94 r²SCAN barriers, none of them O₂'s, differed in VASP by 0.05 eV (root mean square; 4% of their mean), and the oxide ion's by 9%. Against the RPA at the same structures, 131 barriers of F, Cl, N₂ and the oxide ion differed by 8% in r²SCAN, 4% in HSE06, 5% in DD-PBE0 and 14% in HISS (root mean squares, over their mean of 1.3 eV). But 31 of a peroxide were on average 5% under the RPA's in r²SCAN, and 28% over it in HSE06, 33% in DD-PBE0 and 55% in HISS. These defects' prefactors weren't tested, and nor was the harmonic approximation.", "lab_check": "We know of no measured barrier or rate that is surely this defect's, so these values are unchecked.", "cell": {"atoms": "Ga24 Zn48 O84", "side_Å": 12.61, "film's_density_g/cm³": 5.14}, "site": "cell 3, site 113, an O that was chosen at random, apart from its cell's others", "charges": [{"charge": "−2", "start": {"it_is": "an oxide ion", "its_anions": [{"atom": "O", "its_metals_(and_how_many_O_each_has)": "Ga at 1.84 Å (5 O), Zn at 1.87 Å (4 O), Zn at 1.97 Å (4 O)", "Bader_charge_e": -1.25}]}, "other_charges'_lowest_forms,_with_electrons_at_the_conduction_edge": {"0": {"away_Å": 1.6, "over_this_start,_with_that_move_but_no_barrier_eV": {"r²SCAN": 2.32, "HSE06": 2.73, "DD-PBE0": 3.68, "HISS": 3.24, "HSE06, relaxed": 2.73}}, "−1": {"away_Å": 2.7, "over_this_start,_with_that_move_but_no_barrier_eV": {"r²SCAN": 1.08, "HSE06": 1.52, "DD-PBE0": 2.02, "HISS": 1.9, "HSE06, relaxed": 1.52}}}, "search": "22 relaxations at neighbouring places, 32 NEBs and 38 saddles, some of which may be the same", "hops": [{"hop": "the spare oxide ion moves on", "the_spare's_place_moves,_whichever_O_takes_it,_by_Å": 3.26, "saddles_on_the_way": 3, "film's_change": {"furthest_move": "O by 2.05 Å", "move_over_0.5_Å": "4 O and 1 Zn", "bonds_broken": "2 Ga–O and 1 Zn–O", "bonds_made": "1 Ga–O and 2 Zn–O"}, "saddle": {"its_unstable_mode_moves_most": "O", "moving_O's_metals": "Ga at 1.84 Å (4 O), Ga at 1.96 Å (5 O), Zn at 2.01 Å (4 O)", "atoms_within_3.5_Å_of_the_moving_O_xyz": "O 0.00 0.00 0.00; Ga -0.52 0.29 -1.75; Ga 1.79 0.79 -0.14; Zn -1.06 0.09 1.70; O 0.65 -0.68 2.28; Ga 1.29 -2.01 0.68; O 1.12 1.05 -2.03; O 2.75 -0.81 -0.13; O -0.71 -1.23 -2.73; O -1.96 1.30 -2.11; O 2.51 1.11 1.70; O 1.07 -2.92 -1.01; O -2.10 1.67 1.91; O -2.22 -1.42 2.22", "imaginary_wavenumber_cm⁻¹": 80}, "end": {"it_is": "an oxide ion", "its_anions": [{"atom": "O", "its_metals_(and_how_many_O_each_has)": "Zn at 1.88 Å (4 O), Ga at 1.92 Å (5 O), Zn at 1.97 Å (4 O)", "Bader_charge_e": -1.27}]}, "end_over_the_start_eV": {"r²SCAN": 0.38, "HSE06": 0.37, "DD-PBE0": 0.34, "HISS": 0.24, "HSE06, relaxed": 0.37}, "barrier_eV": {"r²SCAN": 0.56, "HSE06": 0.58, "DD-PBE0": 0.55, "HISS": 0.49, "HSE06, relaxed": 0.58}, "barrier's_range_across_methods": {"eV": 0.08, "percent_of_their_mean": 15}, "zero-point_change_eV": 0.01, "rates": {"100 °C": {"prefactor_THz": 30.0, "log10_of_the_rate_per_second": {"r²SCAN": 5.9, "HSE06": 5.7, "DD-PBE0": 6.0, "HISS": 6.8, "HSE06, relaxed": 5.7}, "range_in_decades": 1.1}, "250 °C": {"prefactor_THz": 36.0, "log10_of_the_rate_per_second": {"r²SCAN": 8.2, "HSE06": 8.0, "DD-PBE0": 8.2, "HISS": 8.8, "HSE06, relaxed": 8.0}, "range_in_decades": 0.8}, "400 °C": {"prefactor_THz": 39.0, "log10_of_the_rate_per_second": {"r²SCAN": 9.4, "HSE06": 9.3, "DD-PBE0": 9.5, "HISS": 9.9, "HSE06, relaxed": 9.3}, "range_in_decades": 0.6}}}, {"hop": "the spare oxide ion moves on", "the_spare's_place_moves,_whichever_O_takes_it,_by_Å": 5.66, "saddles_on_the_way": 1, "film's_change": {"furthest_move": "O by 2.03 Å", "move_over_0.5_Å": "2 O and 1 Zn", "bonds_broken": "1 Ga–O and 1 Zn–O", "bonds_made": "1 Ga–O and 1 Zn–O"}, "saddle": {"its_unstable_mode_moves_most": "O", "moving_O's_metals": "Zn at 1.83 Å (4 O), Zn at 1.88 Å (4 O), Zn at 1.94 Å (4 O)", "atoms_within_3.5_Å_of_the_moving_O_xyz": "O 0.00 0.00 0.00; Zn 0.69 -1.69 0.02; Zn 1.12 1.30 0.78; Zn -0.90 0.90 -1.46; O -2.11 1.73 -0.24; O 1.34 0.17 2.52; O 2.75 0.80 -0.48; O -1.10 -2.76 0.38; Ga -0.46 -0.19 3.00; O 0.53 2.25 -2.01; O 0.60 -2.38 -1.93; O -2.22 -0.51 2.23; O -1.28 -0.31 -2.91; O 0.34 3.00 1.10; Ga 1.99 1.25 -2.24; O 2.53 -1.93 0.73", "imaginary_wavenumber_cm⁻¹": 51}, "end": {"it_is": "an oxide ion", "its_anions": [{"atom": "O", "its_metals_(and_how_many_O_each_has)": "Zn at 1.96 Å (4 O), Ga at 2.00 Å (5 O), Zn at 2.00 Å (5 O), Zn at 2.02 Å (4 O)", "Bader_charge_e": -1.3}]}, "end_over_the_start_eV": {"r²SCAN": 0.36, "HSE06": 0.35, "DD-PBE0": 0.32, "HISS": 0.28, "HSE06, relaxed": 0.35}, "barrier_eV": {"r²SCAN": 0.63, "HSE06": 0.66, "DD-PBE0": 0.64, "HISS": 0.59, "HSE06, relaxed": 0.67}, "barrier's_range_across_methods": {"eV": 0.07, "percent_of_their_mean": 12}, "zero-point_change_eV": 0.02, "rates": {"100 °C": {"prefactor_THz": 2.9, "log10_of_the_rate_per_second": {"r²SCAN": 4.0, "HSE06": 3.5, "DD-PBE0": 3.8, "HISS": 4.4, "HSE06, relaxed": 3.4}, "range_in_decades": 1.0}, "250 °C": {"prefactor_THz": 3.4, "log10_of_the_rate_per_second": {"r²SCAN": 6.5, "HSE06": 6.2, "DD-PBE0": 6.3, "HISS": 6.8, "HSE06, relaxed": 6.1}, "range_in_decades": 0.7}, "400 °C": {"prefactor_THz": 3.6, "log10_of_the_rate_per_second": {"r²SCAN": 7.9, "HSE06": 7.6, "DD-PBE0": 7.7, "HISS": 8.1, "HSE06, relaxed": 7.6}, "range_in_decades": 0.6}}}], "barriers_of_the_other_hops_that_were_found,_in_r²SCAN_at_the_lower_cutoff_eV": [0.87, 0.99, 2.13], "notes": ["r²SCAN's search also met a minimum 0.25 eV under the start, with the defect 7.2 Å away and 15 of the atoms moved by over 0.5 Å. That may be a gain of the film's own."]}, {"charge": "0", "start": {"it_is": "a peroxide ion", "bonds": ["O–O at 1.491 Å"], "its_anions": [{"atom": "O", "its_metals_(and_how_many_O_each_has)": "Zn at 1.92 Å (4 O), Zn at 2.08 Å (4 O)", "Bader_charge_e": -0.69}, {"atom": "O", "its_metals_(and_how_many_O_each_has)": "Ga at 1.88 Å (4 O), Zn at 2.03 Å (4 O)", "Bader_charge_e": -0.72}]}, "other_charges'_lowest_forms,_with_electrons_at_the_conduction_edge": {"−1": {"away_Å": 1.2, "over_this_start,_with_that_move_but_no_barrier_eV": {"r²SCAN": -1.24, "HSE06": -1.21, "DD-PBE0": -1.65, "HISS": -1.34, "HSE06, relaxed": -1.21}}, "−2": {"away_Å": 1.6, "over_this_start,_with_that_move_but_no_barrier_eV": {"r²SCAN": -2.32, "HSE06": -2.73, "DD-PBE0": -3.68, "HISS": -3.24, "HSE06, relaxed": -2.73}}}, "search": "36 relaxations at neighbouring places, 15 NEBs and 17 saddles, some of which may be the same", "hops": [{"hop": "the O–O bond passes to another pair of O", "saddles_on_the_way": 1, "film's_change": {"furthest_move": "O by 1.47 Å", "move_over_0.5_Å": "1 O", "bonds_broken": "2 Zn–O", "bonds_made": "1 Ga–O and 1 Zn–O"}, "saddle": {"its_unstable_mode_moves_most": "O", "bonds": ["O–O at 1.947 Å", "O–O at 1.971 Å"], "its_anions": [{"atom": "O", "its_metals_(and_how_many_O_each_has)": "Ga at 1.91 Å (5 O), Zn at 1.93 Å (4 O), Zn at 2.09 Å (4 O)", "Bader_charge_e": -1.02}, {"atom": "O", "its_metals_(and_how_many_O_each_has)": "Ga at 1.85 Å (4 O), Zn at 2.00 Å (4 O), Zn at 2.01 Å (4 O)", "Bader_charge_e": -1.07}, {"atom": "O", "its_metals_(and_how_many_O_each_has)": "Zn at 1.94 Å (4 O), Ga at 2.03 Å (5 O)", "Bader_charge_e": -0.66}], "moving_O's_metals": "Zn at 1.94 Å (4 O), Ga at 2.03 Å (5 O)", "atoms_within_3.5_Å_of_the_moving_O_xyz": "O 0.00 0.00 0.00; Zn 1.13 0.12 -1.57; O 1.02 1.43 0.84; O -1.09 -1.46 -0.75; Ga -0.62 0.94 1.69; O -2.43 0.59 1.10; Ga -2.58 -1.08 0.28; O 2.86 -0.47 -0.45; O -0.22 -0.47 2.96; O 1.16 -2.57 1.11; Zn -0.48 -3.02 0.35; Zn 2.68 0.73 1.54; O 1.55 1.89 -2.11; Zn 1.23 2.96 -0.56; O 0.49 -0.94 -3.15; Zn -1.18 -1.85 -2.71", "imaginary_wavenumber_cm⁻¹": 281}, "end": {"it_is": "a peroxide ion", "bonds": ["O–O at 1.508 Å"], "its_anions": [{"atom": "O", "its_metals_(and_how_many_O_each_has)": "Ga at 1.89 Å (4 O), Zn at 2.10 Å (4 O), Zn at 2.12 Å (4 O)", "Bader_charge_e": -0.78}, {"atom": "O", "its_metals_(and_how_many_O_each_has)": "Zn at 1.94 Å (4 O), Ga at 2.25 Å (5 O)", "Bader_charge_e": -0.65}]}, "end_over_the_start_eV": {"r²SCAN": 0.3, "HSE06": 0.39, "DD-PBE0": 0.43, "HISS": 0.51, "HSE06, relaxed": 0.39}, "barrier_eV": {"r²SCAN": 0.73, "HSE06": 1.18, "DD-PBE0": 1.32, "HISS": 1.59, "HSE06, relaxed": 1.17}, "barrier's_range_across_methods": {"eV": 0.86, "percent_of_their_mean": 72}, "zero-point_change_eV": -0.07, "rates": {"100 °C": {"prefactor_THz": 34.0, "log10_of_the_rate_per_second": {"r²SCAN": 3.7, "HSE06": -2.4, "DD-PBE0": -4.3, "HISS": -7.9, "HSE06, relaxed": -2.3}, "range_in_decades": 11.7}, "250 °C": {"prefactor_THz": 24.0, "log10_of_the_rate_per_second": {"r²SCAN": 6.4, "HSE06": 2.0, "DD-PBE0": 0.6, "HISS": -1.9, "HSE06, relaxed": 2.1}, "range_in_decades": 8.3}, "400 °C": {"prefactor_THz": 20.0, "log10_of_the_rate_per_second": {"r²SCAN": 7.9, "HSE06": 4.5, "DD-PBE0": 3.4, "HISS": 1.4, "HSE06, relaxed": 4.5}, "range_in_decades": 6.5}}}], "barriers_of_the_other_hops_that_were_found,_in_r²SCAN_at_the_lower_cutoff_eV": [1.28, 1.41, 1.48, 1.62, 1.91, 1.98, 2.1], "notes": ["In r²SCAN, HSE06, DD-PBE0, HISS and relaxed HSE06, another charge's lowest form lies under the top of every hop that was found, so it may sooner change its charge in a film that has free electrons. Doing so in place may take more."]}], "note_on_the_runs": "A run of rough relaxations has up to four, with the time of all and the steps of the longest.", "run_times": ["rough r²SCAN relaxations of a search, in our DFT code, 15 runs (157 atoms): 257 to 872 s each on 4 vCPUs (AMD EPYC, AMD EPYC 9755, Intel Xeon).", "rough r²SCAN bands, with their saddles and descents, in our DFT code, 47 runs (157 atoms): 244 to 2,594 s each on 4 vCPUs (AMD EPYC, AMD EPYC 9755, Intel Xeon).", "r²SCAN saddle search and single point, in our DFT code, 3 runs (157 atoms): 181 to 262 s each on 8 vCPUs (AMD EPYC, AMD EPYC 9755).", "single points in HSE06, DD-PBE0, HISS, with the search for lower states, in our DFT code, 2 runs (157 atoms): 35 to 41 s each on one H100.", "HSE06 saddle search and single point, in our DFT code (157 atoms): 38 s on one H100.", "r²SCAN relaxation and single point, in our DFT code, 3 runs (157 atoms): 249 to 426 s each on 8 vCPUs (AMD EPYC 9755, Intel Xeon).", "HSE06 relaxation and single point, in our DFT code (157 atoms): 20 s on one H100.", "the whole cell's rough r²SCAN force constants, by finite differences, in our DFT code, 4 runs (157 atoms): 10,717 to 30,891 s each on 4 vCPUs (AMD EPYC 9755, Intel Xeon).", "the whole cell's rough r²SCAN force constants, by finite differences, in our DFT code, 2 runs (157 atoms): 144 to 145 s each on one H100.", "single points in HSE06, DD-PBE0, HISS, with the search for lower states, in our DFT code, 4 runs (157 atoms): 882 to 1,495 s each on 16 vCPUs (AMD EPYC, AMD EPYC 9755, Intel Xeon).", "HSE06 saddle search and single point, in our DFT code, 2 runs (157 atoms): 645 to 664 s each on 16 vCPUs (AMD EPYC, Intel Xeon).", "HSE06 relaxation and single point, in our DFT code, 2 runs (157 atoms): 351 to 582 s each on 16 vCPUs (AMD EPYC, AMD EPYC 9755).", "single points in r²SCAN, HSE06, DD-PBE0, HISS, with the search for lower states, in our DFT code, 2 runs (157 atoms): 39 to 47 s each on one H100."]}